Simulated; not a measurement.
{"formula": "La2LuSi2", "space_group": "P4/mbm", "property": "Bader charges", "method": {"name": "r²SCAN, with Bader's analysis of the density", "program": "our DFT code", "known_error": "In our tests on over 100 crystals, our DFT code's and VASP's mean charges of an element differed by 0.01 e in the median, and by about 0.3 e at most, in perchlorates, where our DFT code's match a calculation with all the electrons."}, "notes": ["A Bader charge is not an oxidation state: in a salt it's usually smaller, and in an alloy it also counts how the atoms share the space.", "Our own script averages the atoms' charges, and gives any maximum of the density on a bond between two like atoms of a non-metal or metalloid to those atoms.", "Electrons between the atoms, as in an electride, count as an atom's unless the density has a maximum there."], "structure": {"cell": {"a": 7.589, "c": 4.573}, "sites": [["La", "4g", 0.1772, 0.6772, 0], ["Lu", "2b", 0, 0, 0.5], ["Si", "4h", 0.3851, 0.8851, 0.5]], "relaxed_in": "r²SCAN", "starting_structure": "a guess, made by putting other elements into a known structure and scaling its cell"}, "values": {"mean_charges_e": {"La": 1.19, "Lu": 0.9, "Si": -1.64}, "mean_basin_volumes_Å3": {"La": 24.9, "Lu": 23.8, "Si": 29.1}}, "ground_state": {"method": "r²SCAN", "program": "our DFT code", "energy_above_hull_meV_per_atom": 0, "magnetic_order": "none"}, "run_times": {"this_property": ["Our DFT code, r²SCAN single point with Bader charges (10 atoms, 350 k-points): 32 s on 4 vCPUs (Intel Xeon)."]}}